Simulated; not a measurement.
{"formula": "AuGeP", "space_group": "C2", "property": "spontaneous polarisation and its reversal", "method": {"name": "r²SCAN, with a search for a non-polar structure from which the Berry phase could be followed, at 0 K", "program": "The DFT code, with our own scripts for that search", "known_error": "The error of these figures isn't known, since our tests against measurement counted no such run."}, "notes": ["Of six far references that were found, DFT was given only the two that a learned potential, PET-OMat, chose after relaxing each itself. No value here is the potential's.", "References were sought only in the crystal's primitive cell. An antipolar order that needs a larger cell wasn't tried, and could lie far lower, even below the crystal.", "The search can miss a real ferroelectric, as in our tests it did NaNO₂, which reverses by turning its groups.", "The values leave out spin–orbit coupling."], "caution": "Some of these results are doubtful; see the notes after them.", "values": {"spontaneous_polarisation_μC_per_cm2": null, "switching_barrier_upper_bound_meV_per_atom": null, "polar_well_depth_upper_bound_meV_per_atom": null, "ideal_switching_field_upper_bound_MV_per_cm": null}, "structure": {"cell": {"a": 7.347, "b": 6.091, "c": 6.162, "beta": 119.51}, "sites": [["Au", "4c", 0.2456, 0, 0.2577], ["Ge", "4c", 0.1901, 0.381, 0.0845], ["P", "4c", 0.1723, 0.1295, 0.579]], "relaxed_in": "r²SCAN", "starting_structure": "a guess, made by putting other elements into another crystal's structure, and relaxing or resizing it with learned potentials"}, "ground_state": {"method": "r²SCAN", "program": "dft", "energy_above_hull_meV_per_atom": 35, "magnetic_order": "none"}, "notes_on_the_results": {"notes": ["This run failed a check, so its figures are only in these notes, as calculated, and aren't given as values. The non-polar structure that was found is so distant that, without a firm path to it, it says little of the polar well.", "No polarisation or barrier is given. The reference is a non-polar structure halfway to the reversed crystal, but it has no gap, or one under 0.15 eV, in r²SCAN (whose gaps are usually too narrow). Each atom is taken straight to a nearby place of its kind in the reversed copy, so routes on which a group turns far, and most on which layers slide, aren't tried.", "Relaxed with its symmetry held, the reference has space group C222, and came out 327 meV per atom above the crystal.", "With its own axes and origin, it has a = 5.385 Å, b = 7.467 Å and c = 5.908 Å, with Au at 4k (0.25, 0.25, 0.3037), Ge at 4k (0.25, 0.25, 0.7299) and P at 4e (0.2027, 0, 0).", "Another reference, in space group C2/m, lies 328 meV per atom above the crystal. It gives no polarisation, since it has no gap, or one under 0.15 eV, in r²SCAN (whose gaps are usually too narrow).", "The reference lies so high that it says little of how firmly the crystal is polar, and no depth is given for the polar well.", "The search found only far references, which take a large shear, or a shift of over 1.2 Å for some atom or 0.56 Å as a root mean square. A real crystal may well not switch by so long a route.", "The remaining notes are on the crystal's structure and ground state.", "The crystal lies 35 meV per atom above another structure of this formula, one from our own calculations in space group Cc.", "In r²SCAN, a gap as narrow as this crystal's is often half the real one, or less."]}, "run_times": {"this_property": ["The learned potential PET-OMat, screening of polarisation-switching paths (6 atoms, 6 paths): 21 s on 4 vCPUs (Intel Xeon).", "r²SCAN relaxation, 3 runs (6 atoms): from 33 s (150 k-points, 13 steps) to 89 s (144 k-points, 15 steps) on 4 vCPUs (Intel Xeon), summing to 2.6 min.", "r²SCAN relaxation, 2 runs (6 atoms): 11 s (810 k-points, 5 steps) and 13 s (300 k-points, 11 steps) on 16 vCPUs (AMD EPYC).", "r²SCAN single point, 2 runs (6 atoms): 29 s (810 k-points) and 63 s (720 k-points) on 4 vCPUs (Intel Xeon).", "Together these used 25 vCPU-minutes."]}}